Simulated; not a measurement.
{"formula": "Ba2La3S6", "space_group": "C2/m", "property": "orbital make-up of the electronic states", "method": {"name": "r²SCAN+rVV10, with Löwdin's projections of the states", "program": "our DFT code", "known_error": "In our tests on 61 crystals, our DFT code and VASP agreed within 0.05 eV on a centre and 1 point on a share nine times in ten, but another choice of orbitals often changes a share by 10 to 60% of itself, and typically moves a centre by 0.1 eV, or by 0.3 for an early metal's d and 0.7 for a metal's p."}, "notes": ["Our DFT code projects the states on free atoms' orbitals, made orthogonal by Löwdin's method, and our own script averages over energy, so counts and shares are approximate.", "A shell's centre is the mean energy of the middle 80% of its filled states, over all its element's atoms, and its marks are the means around their 10% and 90% points. Its count includes its share of the bonds, so a formally empty shell has one too.", "Energies are from the Fermi level, and states are counted down to −12 eV, or −17 for Ba 5p, La 5d and S 3p. A shell may have gaps between its marks, so its centre is a mean and needn't be a level. Weight in a distant band can pull a mark far out, and the centre too.", "Densities of states are of both spins, and are converged to about 5%, except beside narrow peaks and in dips. Those at the Fermi level are averaged over about 0.1 eV, so beside a steep edge they take in its tail.", "The rest of the states lies in shells that aren't named, such as most elements' outer s, or in no orbital, as between the atoms. Most metals' empty p shells aren't projected on, so their neighbours' counts and shares take in part of that weight.", "The empty d shell of Ba is projected on for the shares, and not for the counts.", "The d shells of Ba and La are wide enough to take in part of the neighbours' states, so their weight in the filled states and at the Fermi level can be too high.", "The f shell of La is empty in the free atom, so its count is mixed in from other states, and its weight in the filled states and at the Fermi level depends much on the projection.", "These states are calculated without spin–orbit coupling, which would split Ba 5p."], "structure": {"cell": {"a": 7.354, "b": 12.701, "c": 7.646, "beta": 108.44}, "sites": [["Ba", "4g", 0, 0.1679, 0], ["La", "2c", 0, 0, 0.5], ["La", "4h", 0, 0.337, 0.5], ["S", "4i", 0.253, 0, 0.2767], ["S", "8j", 0.2355, 0.1699, 0.7177]], "relaxed_in": "r²SCAN+rVV10", "starting_structure": "a guess, made by putting other elements into a known structure and scaling its cell"}, "values": {"filled_shells": {"Ba 5p": {"electrons_per_atom": 6.0, "centre_eV": -14.37, "lower_mark_eV": -14.9, "upper_mark_eV": -13.1}, "La 5d": {"electrons_per_atom": 1.8, "centre_eV": null, "lower_mark_eV": null, "upper_mark_eV": -1.5}, "La 4f": {"electrons_per_atom": 0.2, "centre_eV": -3.48, "lower_mark_eV": -4.3, "upper_mark_eV": -2.3}, "S 3p": {"electrons_per_atom": 4.9, "centre_eV": -3.95, "lower_mark_eV": -4.8, "upper_mark_eV": -3.2}}, "states_at_the_fermi_level_per_eV_per_atom": 0.31, "mean_states_per_eV_per_atom_in_ranges_from_the_fermi_level": {"−1.5 to 0 eV": 0.061, "−0.3 to 0 eV": 0.23, "0 to 0.3 eV": 0.44, "0 to 1.5 eV": 1.17}, "shares_at_the_fermi_level_percent": {"La 5d": 54, "Ba 5d": 28, "S 3p": 7, "La 4f": 6, "the rest": 5}, "states_at_the_fermi_level_per_eV_per_atom_of_its_element": {"Ba 5d": 0.47, "La 5d": 0.61, "La 4f": 0.069, "S 3p": 0.037}}, "ground_state": {"method": "r²SCAN+rVV10", "program": "our DFT code", "energy_above_hull_meV_per_atom": 73, "magnetic_order": "none"}, "notes_on_the_results": {"notes": ["Part of La 5d lies far down, among the s bands, which pull its lower mark down to −12.4 eV, and can pull its centre too, which comes out at −4.79 eV, so neither is given as a value.", "Within 1.5 eV of the Fermi level the density of states, per eV and atom and averaged over about 0.1 eV, is highest (5.68) at the upper end of that range. Unaveraged, it is under 0.002, as in a gap or a very light band, from about −2.99 to −0.49 eV."]}, "run_times": {"this_property": ["Our DFT code, r²SCAN+rVV10 single point with density of states, 2 runs (11 atoms, 180 k-points, 1,089-point k-mesh for the density of states): 68 to 81 s each on 16 vCPUs (Intel Xeon).", "Of these, the runs added for the analysis of the shells (methods run: r²SCAN+rVV10) used 18 vCPU-minutes.", "Of these, the runs added for the analysis of the Fermi level (methods run: r²SCAN+rVV10) used 22 vCPU-minutes.", "A calculation may also rest on runs that weren't added for it."]}}